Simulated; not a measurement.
{"formula": "LiGaP2Se6", "space_group": "P-31c", "property": "Bader charges", "method": {"name": "r²SCAN+rVV10, with Bader's analysis of the density", "program": "our DFT code", "known_error": "In our tests on over 100 crystals, our DFT code's and VASP's mean charges of an element differed by 0.01 e in the median, and by about 0.3 e at most, in perchlorates, where our DFT code's match a calculation with all the electrons."}, "notes": ["A Bader charge is not an oxidation state: in a salt it's usually smaller, and in an alloy it also counts how the atoms share the space.", "Our own script averages the atoms' charges, and gives any maximum of the density on a bond between two like atoms of a non-metal or metalloid to those atoms.", "The remaining notes are on the crystal's structure and ground state.", "The gap in r²SCAN+rVV10 is typically 20 to 30% too narrow, by our tests."], "values": {"mean_charges_e": {"Li": 0.89, "Ga": 1.1, "P": 0.4, "Se": -0.47}, "mean_basin_volumes_Å3": {"Li": 3.8, "Ga": 12.6, "P": 15.0, "Se": 30.6}}, "structure": {"cell": {"a": 6.303, "c": 13.377}, "sites": [["Li", "2c", "1/3", "2/3", 0.25], ["Ga", "2a", 0, 0, 0.25], ["P", "4f", "1/3", "2/3", 0.6672], ["Se", "12i", 0.0068, 0.3221, 0.6239]], "relaxed_in": "r²SCAN+rVV10", "starting_structure": "a guess, made by putting other elements into another crystal's structure, and relaxing or resizing it with learned potentials"}, "ground_state": {"method": "r²SCAN+rVV10", "program": "our DFT code", "energy_above_hull_meV_per_atom": 0, "magnetic_order": "none"}, "run_times": {"this_property": ["Our DFT code, r²SCAN+rVV10 single point with Bader charges (20 atoms, 108 k-points): 26 s on 16 vCPUs (Intel Xeon)."]}}